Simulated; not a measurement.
{"material": "I-4 ZnGa₂Se₄(001) on P4₂/nmc ZrO₂(001)", "family": "junctions of semiconductors and insulators", "design": {"substrate": "ZrO2 P4_2/nmc", "film": "ZnGa2Se4", "fit": 1}, "method": "One abrupt interface between two stoichiometric slabs in vacuum, at 0 K, with the film strained to the substrate. Indices are on the axes of each space group's standard setting. Each crystal was relaxed beforehand in r²SCAN+rVV10 in VASP. The learned potential PET-MAD ranked its faces and endings, and with D3 chose the arrangement, and but for magnetic metals and some other magnets set the film's thinning and inner displacements and each slab's far face, which DFT holds as they are. r²SCAN+rVV10 in our DFT code (PAW, 480 eV, dipole correction) relaxed up to 6 Å on each side of the interface, and the same atoms of each slab alone, for up to three pairs of endings. The values are those of the pair with the highest work of separation less the cost of its two cuts, which is the potential's less what the bare slabs gain in DFT. Band edges are those of the unstrained bulk crystals in HSE06, plus any spin–orbit shift from r²SCAN in VASP, lined up by the atoms' potentials in each slab's middle, and followed to the interface along any field there.", "check_against_measurements": {"summary": "The valence offsets were compared with published measurements on 103 pairs, whatever face was measured, and the conduction offsets on 40, many of them derived from measured gaps. They were 0.91 and 0.93 eV off (root mean square). Half of the valence offsets were within 0.38 eV, but 19 missed by over 1 eV, and the worst by 3.9 eV. Sorted afterwards, those with a face that is said to be made neutral by a partly filled plane, or with a warning of a field, did no better than predicting no change, and those with a gap of over 6 eV were about 1.2 eV off. The work and the dipole are unchecked. About a fifth of the library was added after this comparison: most of its magnets, ordered alloys and semimetals, every crystal of over 24 atoms, and those with Pr, Nd or a noble gas.", "properties": {"valence offset": {"bar": "missed, with a mean error in a change of 0.92 eV, against a bar of 0.35 and 1.76 for predicting no change", "least_change_taken_as_resolved": "0.95 eV"}, "conduction offset": {"bar": "missed, with a mean error in a change of 0.70 eV, against a bar of 0.35 and 1.42 for predicting no change", "least_change_taken_as_resolved": "0.95 eV"}}}, "known_limit": "Our DFT code often warns that a k-mesh, which is shifted off Γ, lacks the crystal's symmetry. For 107 bulk crystals with that warning, the HSE06 gaps were within 0.1 eV of VASP's. Its effect on the slabs is untested.", "warnings": ["Nothing tests how far the two crystals would react in time, or whether this interface could be grown. Other faces, endings or oxygen contents can give very different values."], "caution": "Some of these results are doubtful; see the notes after them.", "substrate": {"formula": "ZrO2", "space_group": "P4_2/nmc", "lattice_lengths_A": [3.596, 3.596, 5.201], "face": "(001)", "cells_in_the_ending": 1, "outer_planes_before_relaxing": "O, Zr at 1.0 Å, O at 2.1 Å, O at 2.6 Å", "on_the_relaxed_bare_face": "each element's outermost atom lies at a depth of 0.0 Å for O and 0.9 Å for Zr", "hse06_gap_eV": 5.69, "r2scan_rvv10_gap_without_spin_orbit_coupling_eV": 4.58, "spin_orbit_coupling_included": true, "bare_ionisation_energy_eV": 8.9, "bare_electron_affinity_eV": 3.2}, "film": {"formula": "ZnGa2Se4", "space_group": "I-4", "lattice_lengths_A": [5.533, 5.533, 10.876], "face": "(001)", "cells_in_the_ending": 2, "outer_planes_before_relaxing": "Ga, Se₄ at 1.3 Å, Zn₂Ga₂ at 2.7 Å", "on_the_relaxed_bare_face": "each element's outermost atom lies at a depth of 0.0 Å for Se, 1.2 Å for Ga and 1.5 Å for Zn", "note": "The lattice lengths are the unstrained crystal's, and the bare levels the strained film's.", "hse06_gap_eV": 2.43, "r2scan_rvv10_gap_without_spin_orbit_coupling_eV": 2.05, "spin_orbit_coupling_included": true, "bare_ionisation_energy_eV": 6.95, "bare_electron_affinity_eV": 4.52}, "fit": "2 cells of ZnGa₂Se₄(001) on 5 of ZrO₂(001), with [110] along [120], in 64.7 Å² and 161 atoms; the film is strained by +2.8% and +2.8% in the plane and −2.8% along its normal", "values": {"valence_offset_eV": 3.13, "conduction_offset_eV": -0.14, "work_of_separation_J_per_m2": 0.73, "shortest_distance_across_A": 1.9, "interface_dipole_eV": 1.18, "alignment": "between types I and II, as the two conduction edges are nearly level"}, "standard_errors": {}, "definitions": {"valence_offset_eV": "The film's valence edge less the substrate's.", "conduction_offset_eV": "The film's conduction edge less the substrate's.", "work_of_separation_J_per_m2": "The energy to part the interface into two relaxed slabs, with the film still strained.", "shortest_distance_across_A": "The shortest distance between an atom of the substrate and one of the film.", "interface_dipole_eV": "How far joining raises the film's levels against the substrate's, from where a common vacuum level puts them."}, "search": ["the learned potential PET-MAD, with D3's dispersion, relaxed 64 placings of 2 pairs of endings, and has a work of separation of 0.75 J/m² for this one", "ZrO₂ ends, before relaxing and in one cell of its face, in O, Zr at 1.0 Å, O at 2.1 Å, O at 2.6 Å", "ZnGa₂Se₄(001) is made neutral by a partly filled outer plane, and ends, before relaxing and in 2 cells of its face, in Ga, Se₄ at 1.3 Å, Zn₂Ga₂ at 2.7 Å"], "other_endings": ["in the same DFT with ZnGa₂Se₄ ending in ZnGa, Se₄ at 1.4 Å, Ga₂ at 2.7 Å, which ranks 0.10 J/m² behind: valence offset +3.13 eV, conduction offset −0.13 eV, dipole +0.43 eV and work of separation 0.72 J/m², with a bare ionisation energy of 6.19 eV for ZnGa₂Se₄ and Zn–O nearest across (its joined cell's furthest atom, of Ga, moved 1.53 Å; less sure, for a rearranged joined cell and a rearranged bare slab)"], "bonding": "shortest distance across 1.90 Å (Ga–O, the film's atom first); contacts within 1.17 times their covalent radii and 0.7 Å of both atoms' shortest: Ga–O 3.1 per nm² at 1.90–1.91 Å, Se–Zr 6.2 per nm² at 3.04–3.39 Å", "structure": {"cell_A": [[3.596, 7.192, 0.0], [-7.192, 3.596, 0.0], [0.0, 0.0, 51.84]], "symbols": "O Zr O O Zr O O Zr O O Zr O O Zr O O Zr O O Zr O O Zr O O Zr O O Zr O O Zr O O Zr O O Zr O O Zr O O Zr O O Zr O O Zr O O Zr O O Zr O O Zr O O Zr O O Zr O O Zr O O Zr O O Zr O O Zr O O Zr O O Zr O O Zr O O Zr O O Zr O O Zr O O Zr O O Zr O O Zr O Ga Se Se Se Se Zn Ga Zn Ga Se Se Se Se Ga Ga Se Se Se Se Zn Ga Zn Ga Se Se Se Se Ga Ga Se Se Se Se Zn Ga Zn Ga Se Se Se Se Ga Ga Se Se Se Se Zn Ga Zn Ga Se Se Se Se Ga", "substrate_atoms": 105, "positions_from_the_learned_potential_A": [[-1.82, 3.6, 6.63], [-1.81, 5.4, 7.58], [-3.61, 5.4, 8.51], [-1.81, 3.6, 9.25], [-3.61, 3.6, 10.22], [-3.6, 5.4, 11.22], [-1.8, 3.6, 11.83], [-1.8, 5.39, 12.84], [-3.6, 5.39, 13.88], [-1.8, 3.6, 14.4], [-3.6, 3.6, 15.44], [-3.6, 5.39, 16.48], [-1.8, 3.6, 17.0], [-1.8, 5.39, 18.04], [-3.59, 5.41, 19.06], [-1.78, 3.61, 19.6], [-3.54, 3.6, 20.6], [-3.75, 5.38, 21.62], [-1.83, 3.69, 22.23], [-1.73, 5.38, 23.33], [-3.53, 5.41, 24.13], [-1.82, 7.2, 6.63], [-1.81, 9.0, 7.58], [-3.61, 9.0, 8.51], [-1.81, 7.2, 9.25], [-3.61, 7.19, 10.22], [-3.6, 8.99, 11.22], [-1.8, 7.19, 11.83], [-1.8, 8.99, 12.84], [-3.6, 8.99, 13.88], [-1.8, 7.19, 14.4], [-3.6, 7.19, 15.44], [-3.6, 8.99, 16.48], [-1.8, 7.19, 17.0], [-1.8, 8.99, 18.04], [-3.6, 9.01, 19.06], [-1.82, 7.22, 19.71], [-3.65, 7.19, 20.62], [-3.68, 8.97, 21.63], [-1.67, 7.2, 22.48], [-1.77, 8.99, 23.48], [-3.63, 8.5, 24.16], [-5.41, 3.6, 6.63], [-5.41, 5.4, 7.58], [-0.02, 1.81, 8.51], [-5.41, 3.6, 9.25], [3.58, 7.19, 10.22], [-0.01, 1.8, 11.22], [-5.4, 3.6, 11.83], [-5.39, 5.39, 12.84], [0.0, 1.8, 13.88], [-5.39, 3.6, 14.4], [0.0, 0.0, 15.44], [0.0, 1.8, 16.48], [-5.39, 3.6, 17.0], [-5.39, 5.39, 18.04], [0.01, 1.8, 19.07], [-5.39, 3.61, 19.7], [0.01, 0.02, 20.67], [-0.11, 1.81, 21.65], [-5.63, 3.58, 22.54], [-5.3, 5.41, 23.29], [-0.11, 2.2, 24.25], [1.78, 3.6, 6.63], [1.78, 5.4, 7.58], [-0.02, 5.4, 8.51], [1.78, 3.6, 9.25], [-0.02, 3.6, 10.22], [-0.01, 5.4, 11.22], [1.8, 3.6, 11.83], [1.8, 5.39, 12.84], [0.0, 5.39, 13.88], [-5.39, 7.19, 14.4], [0.0, 3.6, 15.44], [0.0, 5.39, 16.48], [-5.39, 7.19, 17.0], [1.8, 5.39, 18.04], [-0.0, 5.45, 19.09], [1.78, 3.62, 19.61], [0.0, 3.6, 20.65], [0.01, 5.4, 21.69], [1.74, 3.55, 22.25], [1.92, 5.33, 23.21], [0.15, 5.01, 24.3], [1.78, 7.2, 6.63], [-1.81, 1.8, 7.58], [-3.61, 1.81, 8.51], [1.78, 7.2, 9.25], [-0.02, 7.19, 10.22], [-0.01, 8.99, 11.22], [1.8, 7.19, 11.83], [-1.8, 1.8, 12.84], [-3.6, 1.8, 13.88], [1.8, 7.19, 14.4], [0.0, 7.19, 15.44], [-3.6, 1.8, 16.48], [1.8, 7.19, 17.0], [-1.8, 1.8, 18.04], [-3.6, 1.82, 19.07], [1.79, 7.22, 19.71], [-0.02, 7.19, 20.68], [-3.62, 1.83, 21.66], [1.75, 7.2, 22.47], [-1.88, 1.88, 23.2], [-3.53, 2.3, 24.17], [-1.79, 8.97, 44.07], [-2.77, 7.09, 44.95], [0.9, 5.3, 45.21], [-0.88, 1.81, 45.21], [-4.38, 3.65, 44.95], [-0.73, 6.05, 43.69], [-4.77, 8.0, 43.71], [-6.43, 4.69, 43.69], [-2.4, 2.73, 43.71], [-5.49, 6.32, 42.12], [-3.56, 9.74, 42.31], [-0.0, 8.18, 42.32], [-1.67, 4.41, 42.12], [1.81, 7.16, 40.95], [-3.58, 5.36, 41.01], [0.86, 5.32, 39.76], [-2.62, 7.21, 39.76], [-4.54, 3.52, 39.76], [-0.82, 1.82, 39.76], [-4.48, 8.06, 38.36], [-0.88, 6.26, 38.35], [-2.68, 2.67, 38.36], [-6.28, 4.47, 38.35], [-1.83, 4.52, 36.95], [0.06, 8.01, 36.95], [-3.63, 9.92, 36.95], [-5.33, 6.21, 36.95], [-1.78, 8.96, 35.71], [0.01, 3.57, 35.71], [-2.74, 7.11, 34.48], [0.97, 5.41, 34.48], [-0.94, 1.72, 34.48], [-4.42, 3.61, 34.48], [-0.88, 6.26, 33.07], [-4.48, 8.06, 33.07], [-6.28, 4.47, 33.07], [-2.68, 2.67, 33.07], [-5.43, 6.32, 31.67], [-3.53, 9.8, 31.66], [-0.03, 8.12, 31.67], [-1.74, 4.41, 31.66], [1.81, 7.16, 30.42], [-3.58, 5.37, 30.4], [0.99, 5.28, 29.18], [-2.57, 7.19, 29.19], [-4.59, 3.54, 29.2], [-0.97, 1.87, 29.18], [-4.21, 8.44, 27.7], [-0.84, 6.17, 27.83], [-2.96, 2.29, 27.7], [-6.32, 4.57, 27.83], [-1.94, 4.31, 26.56], [-0.18, 7.74, 26.22], [-3.39, 10.19, 26.24], [-5.21, 6.42, 26.55], [0.02, 3.57, 25.54]], "relaxed_positions_A": [[-1.82, 3.6, 6.63], [-1.81, 5.4, 7.58], [-3.61, 5.4, 8.51], [-1.81, 3.6, 9.25], [-3.61, 3.6, 10.22], [-3.6, 5.4, 11.22], [-1.8, 3.6, 11.83], [-1.8, 5.39, 12.84], [-3.6, 5.39, 13.88], [-1.8, 3.6, 14.4], [-3.6, 3.6, 15.44], [-3.6, 5.39, 16.48], [-1.8, 3.6, 17.0], [-1.8, 5.39, 18.04], [-3.6, 5.39, 19.05], [-1.77, 3.6, 19.57], [-3.5, 3.6, 20.61], [-3.57, 5.39, 21.64], [-1.73, 3.68, 22.21], [-1.83, 5.41, 23.32], [-3.61, 5.39, 24.13], [-1.82, 7.2, 6.63], [-1.81, 9.0, 7.58], [-3.61, 9.0, 8.51], [-1.81, 7.2, 9.25], [-3.61, 7.19, 10.22], [-3.6, 8.99, 11.22], [-1.8, 7.19, 11.83], [-1.8, 8.99, 12.84], [-3.6, 8.99, 13.88], [-1.8, 7.19, 14.4], [-3.6, 7.19, 15.44], [-3.6, 8.99, 16.48], [-1.8, 7.19, 17.0], [-1.8, 8.99, 18.04], [-3.59, 8.99, 19.04], [-1.81, 7.21, 19.75], [-3.69, 7.18, 20.62], [-3.81, 8.94, 21.58], [-1.58, 7.32, 22.72], [-1.81, 8.98, 23.92], [-3.77, 8.42, 24.18], [-5.41, 3.6, 6.63], [-5.41, 5.4, 7.58], [-0.02, 1.81, 8.51], [-5.41, 3.6, 9.25], [3.58, 7.19, 10.22], [-0.01, 1.8, 11.22], [-5.4, 3.6, 11.83], [-5.39, 5.39, 12.84], [0.0, 1.8, 13.88], [-5.39, 3.6, 14.4], [0.0, 0.0, 15.44], [0.0, 1.8, 16.48], [-5.39, 3.6, 17.0], [-5.39, 5.39, 18.04], [0.01, 1.77, 19.06], [-5.38, 3.59, 19.76], [-0.01, -0.04, 20.7], [-0.03, 1.76, 21.65], [-5.63, 3.46, 22.72], [-5.4, 5.36, 23.33], [-0.11, 2.18, 24.27], [1.78, 3.6, 6.63], [1.78, 5.4, 7.58], [-0.02, 5.4, 8.51], [1.78, 3.6, 9.25], [-0.02, 3.6, 10.22], [-0.01, 5.4, 11.22], [1.8, 3.6, 11.83], [1.8, 5.39, 12.84], [0.0, 5.39, 13.88], [-5.39, 7.19, 14.4], [0.0, 3.6, 15.44], [0.0, 5.39, 16.48], [-5.39, 7.19, 17.0], [1.8, 5.39, 18.04], [-0.01, 5.43, 19.05], [1.77, 3.6, 19.57], [-0.0, 3.58, 20.68], [0.02, 5.42, 21.64], [1.72, 3.48, 22.21], [1.84, 5.3, 23.18], [0.08, 4.99, 24.26], [1.78, 7.2, 6.63], [-1.81, 1.8, 7.58], [-3.61, 1.81, 8.51], [1.78, 7.2, 9.25], [-0.02, 7.19, 10.22], [-0.01, 8.99, 11.22], [1.8, 7.19, 11.83], [-1.8, 1.8, 12.84], [-3.6, 1.8, 13.88], [1.8, 7.19, 14.4], [0.0, 7.19, 15.44], [-3.6, 1.8, 16.48], [1.8, 7.19, 17.0], [-1.8, 1.8, 18.04], [-3.6, 1.81, 19.03], [1.8, 7.19, 19.67], [0.01, 7.21, 20.69], [-3.4, 1.84, 21.57], [1.79, 7.18, 22.45], [-1.87, 1.88, 23.18], [-3.45, 2.36, 24.18], [-1.81, 9.0, 44.07], [-2.79, 7.11, 44.95], [0.88, 5.32, 45.21], [-0.91, 1.84, 45.21], [-4.4, 3.67, 44.95], [-0.75, 6.07, 43.69], [-4.79, 8.03, 43.71], [-6.45, 4.72, 43.69], [-2.42, 2.75, 43.71], [-5.51, 6.35, 42.12], [-3.58, 9.77, 42.31], [-0.02, 8.2, 42.32], [-1.69, 4.43, 42.12], [1.79, 7.19, 40.95], [-3.6, 5.39, 41.01], [0.83, 5.34, 39.76], [-2.64, 7.23, 39.76], [-4.56, 3.54, 39.76], [-0.85, 1.84, 39.76], [-4.5, 8.09, 38.36], [-0.9, 6.29, 38.35], [-2.7, 2.69, 38.36], [-6.3, 4.49, 38.35], [-1.85, 4.55, 36.95], [0.04, 8.03, 36.95], [-3.65, 9.94, 36.95], [-5.35, 6.23, 36.95], [-1.81, 8.99, 35.71], [-0.01, 3.59, 35.71], [-2.76, 7.14, 34.48], [0.95, 5.44, 34.48], [-0.96, 1.74, 34.48], [-4.44, 3.64, 34.48], [-0.9, 6.29, 33.07], [-4.5, 8.09, 33.07], [-6.3, 4.49, 33.07], [-2.7, 2.69, 33.07], [-5.45, 6.35, 31.66], [-3.56, 9.83, 31.66], [-0.06, 8.14, 31.66], [-1.76, 4.44, 31.66], [1.79, 7.19, 30.43], [-3.6, 5.39, 30.43], [0.94, 5.32, 29.15], [-2.61, 7.24, 29.22], [-4.6, 3.55, 29.22], [-0.96, 1.86, 29.15], [-4.25, 8.44, 27.71], [-0.93, 6.19, 27.83], [-2.96, 2.34, 27.71], [-6.28, 4.59, 27.83], [-2.0, 4.35, 26.53], [-0.24, 7.77, 26.22], [-3.37, 10.2, 26.22], [-5.22, 6.43, 26.52], [-0.01, 3.6, 25.55]], "largest_force_eV_per_A": 0.062}, "notes_on_the_results": {"warnings": ["Alone, the slab of ZnGa₂Se₄ has states deep in its gap, as a face that isn't fully reconstructed does. Its bare levels, the dipole and the work may therefore be far from a real surface's, and so may the line-up where the crystals hardly bond.", "Alone, the slab of ZnGa₂Se₄ has rearranged, moving an atom of Ga by 2.3 Å. Its bare levels are that slab's, and the work is measured against it."]}, "run_times": ["structure search with the learned potential PET-MAD and D3 (161 atoms): 594 s on 16 vCPUs (AMD EPYC).", "r²SCAN+rVV10 potentials and edges of a bulk crystal in our DFT code, 2 runs (6 to 7 atoms): 4 to 11 s each on 16 vCPUs (AMD EPYC).", "HSE06 band edges of a bulk crystal in our DFT code, 2 runs (6 to 7 atoms): 6 to 11 s each on 16 vCPUs (AMD EPYC).", "r²SCAN+rVV10 relaxation of a slab in our DFT code, 5 runs (56 to 161 atoms): 56 to 653 s each on 16 vCPUs (AMD EPYC, Intel Xeon).", "r²SCAN+rVV10 single point of a slab in our DFT code, 5 runs (56 to 161 atoms): 77 to 443 s each on 16 vCPUs (Intel Xeon)."]}